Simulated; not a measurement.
{"formula": "GdY7O12", "space_group": "I2_12_12_1", "property": "orbital make-up of the electronic states", "method": {"name": "r²SCAN, with Löwdin's projections of the states", "program": "our DFT code", "known_error": "In our tests on 61 crystals, our DFT code and VASP agreed within 0.05 eV on a centre and 1 point on a share nine times in ten, but another choice of orbitals often changes a share by 10 to 60% of itself, and typically moves a centre by 0.1 eV, or by 0.3 for an early metal's d and 0.7 for a metal's p."}, "notes": ["Our DFT code projects the states on free atoms' orbitals, made orthogonal by Löwdin's method, and our own script averages over energy, so counts and shares are approximate.", "A shell's centre is the mean energy of the middle 80% of its filled states, over all its element's atoms, and its marks are the means around their 10% and 90% points. Its count includes its share of the bonds, so a formally empty shell has one too.", "What a shell has below the lowest energy that is counted, as in the 2s bands of N, O and F, is left out, so its count can be short.", "r²SCAN puts Gd's filled 4f states about 3 eV too high, and its empty ones too low.", "Energies are from the valence-band top, and states are counted down to −12 eV. A shell may have gaps between its marks, so its centre is a mean and needn't be a level. Weight in a distant band can pull a mark far out, and the centre too.", "The shares of the highest filled and the lowest empty state are means over any states that are degenerate with them. Those within 0.3 eV can differ, since a flatter band nearby can outweigh that state.", "The d shells of Gd and Y are wide enough to take in part of the neighbours' states, so their weight in the filled states can be too high.", "These states are calculated without spin–orbit coupling, which would split Gd 4f.", "The remaining notes are on the crystal's structure and ground state.", "The gap in r²SCAN is typically 20 to 30% too narrow, by our tests.", "r²SCAN can choose the wrong magnetic order, or give one to a crystal that really has none."], "caution": "Some of these results are doubtful; see the notes after them.", "structure": {"cell": {"a": 10.63, "b": 10.633, "c": 10.639}, "sites": [["Gd", "4c", 0, 0.25, 0.2181], ["Y", "4a", 0.2832, 0, 0.25], ["Y", "4a", 0.7816, 0, 0.25], ["Y", "4b", 0.25, 0.2167, 0], ["Y", "4b", 0.25, 0.7176, 0], ["Y", "4c", 0, 0.25, 0.7174], ["Y", "8d", 0.0007, 0.4998, 0.9988], ["O", "8d", 0.0982, 0.1408, 0.8698], ["O", "8d", 0.0996, 0.3608, 0.3718], ["O", "8d", 0.1297, 0.4012, 0.6414], ["O", "8d", 0.1307, 0.0963, 0.139], ["O", "8d", 0.1404, 0.13, 0.5985], ["O", "8d", 0.1423, 0.3706, 0.0979]], "relaxed_in": "r²SCAN", "starting_structure": "a guess, made by putting other elements into another crystal's structure, and relaxing or resizing it with learned potentials"}, "values": {"filled_shells": {"Gd 5d": {"electrons_per_atom": 1.2, "centre_eV": -2.05, "lower_mark_eV": -2.8, "upper_mark_eV": -1.0}, "Gd 4f": {"electrons_per_atom": 7.1, "centre_eV": -1.75, "lower_mark_eV": -2.2, "upper_mark_eV": -0.9}, "Y 4d": {"electrons_per_atom": 1.2, "centre_eV": -2.03, "lower_mark_eV": -2.8, "upper_mark_eV": -0.9}, "O 2p": {"electrons_per_atom": 4.9, "centre_eV": -1.49, "lower_mark_eV": -2.6, "upper_mark_eV": -0.4}}, "shares_within_0.3_eV_of_the_valence_band_top_percent": {"O 2p": 89, "Gd 4f": 6, "Y 4d": 2, "the rest": 3}, "shares_within_0.3_eV_of_the_conduction_band_bottom_percent": {"Y 4d": 22, "O 2p": 8, "Gd 4f": 8, "Gd 5d": 2, "the rest": 59}, "shares_of_the_highest_filled_state_percent": {"O 2p": 87, "Gd 4f": 9, "Y 4d": 1, "the rest": 2}, "shares_of_the_lowest_empty_state_percent": {"Y 4d": 19, "Gd 4f": 8, "O 2p": 6, "Gd 5d": 2, "the rest": 66}, "other_spins_edge_below_the_valence_band_top_eV": 0.16, "other_spins_edge_above_the_conduction_band_bottom_eV": 0.05, "top_and_bottom_have_opposite_spins": true}, "ground_state": {"method": "r²SCAN", "program": "our DFT code", "energy_above_hull_meV_per_atom": 1, "magnetic_order": "ferromagnetic", "kind_of_order_is_decided_in_this_method": false}, "notes_on_the_results": {"notes": ["The rest of the states lies in shells that aren't named, such as most elements' outer s, or in no orbital, as between the atoms. At the conduction-band bottom it is so large that the named shells are a poor description. Most metals' empty p shells aren't projected on, so their neighbours' counts and shares take in part of that weight.", "The remaining notes are on the crystal's structure and ground state.", "The magnetic order is undecided, since the lowest states are too close to rank with confidence.", "The gap depends on the order: in r²SCAN and on the same k-points, another state, with opposed spins and no net moment, has a gap that is 0.08 eV wider."]}, "run_times": {"this_property": ["Our DFT code, r²SCAN single point with density of states (40 atoms, 4×4×4 k-mesh, 8×8×8 k-mesh for the density of states, spin-polarised): 20 min on 16 vCPUs (AMD EPYC)."]}}